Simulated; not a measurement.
{"series": "Wet etching by OH⁻, with 3 further water molecules: Si–Cl, with H or SiH₃ on the centre", "what_changes": "the number of SiH₃ groups on the centre", "about": "These values are gathered from the members' own records, and the series may have further members that aren't given here. A pair of members is compared in the methods that have both. The methods disagree on it if two put it in opposite orders, each by more than any stated margin, and it's otherwise too close to tell if one is within that margin. Signs are counted likewise. A percentage is null where the mean size is within the margin. Agreement between methods doesn't show that they're right.", "quantities": [{"quantity": "the free-energy barrier at 25 °C, in kJ/mol, as the largest rise from the separate reactants, their complex or an intermediate", "methods_and_checks": ["Each cluster is a free molecule, whose name gives the bond that breaks after a dash, or as atoms 1 and 2 of its SMILES, and one step's rate isn't a film's etch rate. The functionals' values are def2-TZVPD single points by PySCF 2.15.1, in SMD water unless another continuum is named, on B3LYP-D4's structures, which a learned potential proposed, and with B3LYP-D4's vibrations. Any CCSD(T) is Psi4 1.11's DLPNO, with MP2's correction to the basis limit and ωB97M-V's solvation. The separate reactants are the cluster alone, and the etchant with its waters, each at 1 mol/L but for water, which is pure. Every method's barrier is along the path whose top is the lowest found by ωB97M-V, though it may start from a minimum beside that path, and every method's highest free energy is on that same path, which needn't be the lowest by the other methods. These calculations missed their check against measurements. ωB97M-V's barriers are 13 kJ/mol (17%) off on average for molecules in water, and order 49 of 53 clearly different pairs rightly, but its differences are about as far off as the measured ones are large. Against films' etch rates it's 27 kJ/mol (30%) off for Si, Ge and their compounds, and 44 (54%) too low for metals' oxides. It orders only 24 of 35 clear pairs of films rightly, and wrongly makes nitride faster than silica in dilute HF, and Ge slower than Si in H₂O₂.", "Water's own path also runs in such a bath, so a barrier above water's doesn't mean that this etchant slows the step."], "members": [{"member": "SiH₃–Cl", "note": "Direct. Its record lists a doubt.", "ωB97M-V": 33.0, "PBE0-D3(BJ)": 32.6, "r²SCAN-D4": 32.2, "LC-ωPBE-D3(BJ)": 33.5, "CCSD(T)": 33.9, "ωB97M-V in C-PCM": 37.9}, {"member": "SiH₂(SiH₃)–Cl", "note": "Direct. Its record lists a doubt.", "ωB97M-V": 28.9, "PBE0-D3(BJ)": 31.3, "r²SCAN-D4": 28.3, "LC-ωPBE-D3(BJ)": 30.4, "CCSD(T)": 31.4, "ωB97M-V in C-PCM": 33.6}, {"member": "SiH(SiH₃)₂–Cl", "note": "Direct. Its record lists a doubt.", "ωB97M-V": 36.2, "PBE0-D3(BJ)": 40.2, "r²SCAN-D4": 36.1, "LC-ωPBE-D3(BJ)": 41.1, "CCSD(T)": 43.8, "ωB97M-V in C-PCM": 39.2}, {"member": "Si(SiH₃)₃–Cl", "note": "Direct.", "ωB97M-V": 34.1, "PBE0-D3(BJ)": 38.6, "r²SCAN-D4": 31.8, "LC-ωPBE-D3(BJ)": 39.1, "CCSD(T)": 44.1, "ωB97M-V in C-PCM": 34.3}], "agreement": {"margin": 4.0, "all methods": {"on_each_member's_sign": {"agree": 4, "disagree": 0}, "on_each_pair's_order": {"agree": 1, "disagree": 0, "too_close_to_tell": 5}}, "PBE0-D3(BJ) against ωB97M-V": {"on_each_member's_sign": {"agree": 4, "disagree": 0}, "on_each_pair's_order": {"agree": 2, "disagree": 0, "too_close_to_tell": 4}, "mean_difference": 2.63, "mean_absolute_difference_as_percent_of_the_mean_size": 8.5, "mean_absolute_difference_in_changes_between_members_as_percent_of_their_mean_size": null}, "r²SCAN-D4 against ωB97M-V": {"on_each_member's_sign": {"agree": 4, "disagree": 0}, "on_each_pair's_order": {"agree": 1, "disagree": 0, "too_close_to_tell": 5}, "mean_difference": -0.95, "mean_absolute_difference_as_percent_of_the_mean_size": 2.9, "mean_absolute_difference_in_changes_between_members_as_percent_of_their_mean_size": null}, "LC-ωPBE-D3(BJ) against ωB97M-V": {"on_each_member's_sign": {"agree": 4, "disagree": 0}, "on_each_pair's_order": {"agree": 2, "disagree": 0, "too_close_to_tell": 4}, "mean_difference": 2.97, "mean_absolute_difference_as_percent_of_the_mean_size": 9.0, "mean_absolute_difference_in_changes_between_members_as_percent_of_their_mean_size": null}, "CCSD(T) against ωB97M-V": {"on_each_member's_sign": {"agree": 4, "disagree": 0}, "on_each_pair's_order": {"agree": 2, "disagree": 0, "too_close_to_tell": 4}, "mean_difference": 5.25, "mean_absolute_difference_as_percent_of_the_mean_size": 15.9, "mean_absolute_difference_in_changes_between_members_as_percent_of_their_mean_size": null}, "ωB97M-V in C-PCM against ωB97M-V": {"on_each_member's_sign": {"agree": 4, "disagree": 0}, "on_each_pair's_order": {"agree": 2, "disagree": 0, "too_close_to_tell": 4}, "mean_difference": 3.2, "mean_absolute_difference_as_percent_of_the_mean_size": 9.7, "mean_absolute_difference_in_changes_between_members_as_percent_of_their_mean_size": null}}}, {"quantity": "the path's highest free energy above the separate reactants at 25 °C, in kJ/mol", "methods_and_checks": ["Each cluster is a free molecule, whose name gives the bond that breaks after a dash, or as atoms 1 and 2 of its SMILES, and one step's rate isn't a film's etch rate. The functionals' values are def2-TZVPD single points by PySCF 2.15.1, in SMD water unless another continuum is named, on B3LYP-D4's structures, which a learned potential proposed, and with B3LYP-D4's vibrations. Any CCSD(T) is Psi4 1.11's DLPNO, with MP2's correction to the basis limit and ωB97M-V's solvation. The separate reactants are the cluster alone, and the etchant with its waters, each at 1 mol/L but for water, which is pure. Every method's barrier is along the path whose top is the lowest found by ωB97M-V, though it may start from a minimum beside that path, and every method's highest free energy is on that same path, which needn't be the lowest by the other methods. These calculations missed their check against measurements. ωB97M-V's barriers are 13 kJ/mol (17%) off on average for molecules in water, and order 49 of 53 clearly different pairs rightly, but its differences are about as far off as the measured ones are large. Against films' etch rates it's 27 kJ/mol (30%) off for Si, Ge and their compounds, and 44 (54%) too low for metals' oxides. It orders only 24 of 35 clear pairs of films rightly, and wrongly makes nitride faster than silica in dilute HF, and Ge slower than Si in H₂O₂.", "Water's own path also runs in such a bath, so a barrier above water's doesn't mean that this etchant slows the step."], "members": [{"member": "SiH₃–Cl", "ωB97M-V": 33.0, "PBE0-D3(BJ)": 32.6, "r²SCAN-D4": 32.2, "LC-ωPBE-D3(BJ)": 33.5, "CCSD(T)": 33.9, "ωB97M-V in C-PCM": 37.9}, {"member": "SiH₂(SiH₃)–Cl", "ωB97M-V": 28.9, "PBE0-D3(BJ)": 31.3, "r²SCAN-D4": 28.3, "LC-ωPBE-D3(BJ)": 30.4, "CCSD(T)": 31.4, "ωB97M-V in C-PCM": 33.6}, {"member": "SiH(SiH₃)₂–Cl", "ωB97M-V": 36.2, "PBE0-D3(BJ)": 40.2, "r²SCAN-D4": 36.1, "LC-ωPBE-D3(BJ)": 41.1, "CCSD(T)": 43.8, "ωB97M-V in C-PCM": 39.2}, {"member": "Si(SiH₃)₃–Cl", "ωB97M-V": 34.1, "PBE0-D3(BJ)": 38.6, "r²SCAN-D4": 31.8, "LC-ωPBE-D3(BJ)": 39.1, "CCSD(T)": 44.1, "ωB97M-V in C-PCM": 34.3}], "agreement": {"margin": 4.0, "all methods": {"on_each_member's_sign": {"agree": 4, "disagree": 0}, "on_each_pair's_order": {"agree": 1, "disagree": 0, "too_close_to_tell": 5}}, "PBE0-D3(BJ) against ωB97M-V": {"on_each_member's_sign": {"agree": 4, "disagree": 0}, "on_each_pair's_order": {"agree": 2, "disagree": 0, "too_close_to_tell": 4}, "mean_difference": 2.63, "mean_absolute_difference_as_percent_of_the_mean_size": 8.5, "mean_absolute_difference_in_changes_between_members_as_percent_of_their_mean_size": null}, "r²SCAN-D4 against ωB97M-V": {"on_each_member's_sign": {"agree": 4, "disagree": 0}, "on_each_pair's_order": {"agree": 1, "disagree": 0, "too_close_to_tell": 5}, "mean_difference": -0.95, "mean_absolute_difference_as_percent_of_the_mean_size": 2.9, "mean_absolute_difference_in_changes_between_members_as_percent_of_their_mean_size": null}, "LC-ωPBE-D3(BJ) against ωB97M-V": {"on_each_member's_sign": {"agree": 4, "disagree": 0}, "on_each_pair's_order": {"agree": 2, "disagree": 0, "too_close_to_tell": 4}, "mean_difference": 2.97, "mean_absolute_difference_as_percent_of_the_mean_size": 9.0, "mean_absolute_difference_in_changes_between_members_as_percent_of_their_mean_size": null}, "CCSD(T) against ωB97M-V": {"on_each_member's_sign": {"agree": 4, "disagree": 0}, "on_each_pair's_order": {"agree": 2, "disagree": 0, "too_close_to_tell": 4}, "mean_difference": 5.25, "mean_absolute_difference_as_percent_of_the_mean_size": 15.9, "mean_absolute_difference_in_changes_between_members_as_percent_of_their_mean_size": null}, "ωB97M-V in C-PCM against ωB97M-V": {"on_each_member's_sign": {"agree": 4, "disagree": 0}, "on_each_pair's_order": {"agree": 2, "disagree": 0, "too_close_to_tell": 4}, "mean_difference": 3.2, "mean_absolute_difference_as_percent_of_the_mean_size": 9.7, "mean_absolute_difference_in_changes_between_members_as_percent_of_their_mean_size": null}}}]}